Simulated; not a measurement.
{"material": "Fm-3m LiBr(110) on Pnnm RuSb₂(110)", "family": "junctions of semiconductors and insulators", "design": {"substrate": "RuSb2", "film": "LiBr", "fit": 1}, "method": "One abrupt interface between two stoichiometric slabs in vacuum, at 0 K, with the film strained to the substrate. Indices are on the axes of each space group's standard setting. Each crystal was relaxed beforehand in r²SCAN+rVV10 in VASP. The learned potential PET-MAD ranked its faces and endings, and with D3 chose the arrangement, and but for magnetic metals and some other magnets set the film's thinning and inner displacements and each slab's far face, which DFT holds as they are. r²SCAN+rVV10 in our DFT code (PAW, 480 eV, dipole correction) relaxed up to 6 Å on each side of the interface, and the same atoms of each slab alone, for up to three pairs of endings. The values are those of the pair with the highest work of separation less the cost of its two cuts, which is the potential's less what the bare slabs gain in DFT. Band edges are those of the unstrained bulk crystals in HSE06, plus any spin–orbit shift from r²SCAN in VASP, lined up by the atoms' potentials in each slab's middle, and followed to the interface along any field there.", "check_against_measurements": {"summary": "The valence offsets were compared with published measurements on 103 pairs, whatever face was measured, and the conduction offsets on 40, many of them derived from measured gaps. They were 0.91 and 0.93 eV off (root mean square). Half of the valence offsets were within 0.38 eV, but 19 missed by over 1 eV, and the worst by 3.9 eV. Sorted afterwards, those with a face that is said to be made neutral by a partly filled plane, or with a warning of a field, did no better than predicting no change, and those with a gap of over 6 eV were about 1.2 eV off. The work and the dipole are unchecked. About a fifth of the library was added after this comparison: most of its magnets, ordered alloys and semimetals, every crystal of over 24 atoms, and those with Pr, Nd or a noble gas.", "properties": {"valence offset": {"bar": "missed, with a mean error in a change of 0.92 eV, against a bar of 0.35 and 1.76 for predicting no change", "least_change_taken_as_resolved": "0.95 eV"}, "conduction offset": {"bar": "missed, with a mean error in a change of 0.70 eV, against a bar of 0.35 and 1.42 for predicting no change", "least_change_taken_as_resolved": "0.95 eV"}}}, "known_limit": "Our DFT code often warns that a k-mesh, which is shifted off Γ, lacks the crystal's symmetry. For 107 bulk crystals with that warning, the HSE06 gaps were within 0.1 eV of VASP's. Its effect on the slabs is untested.", "warnings": ["Nothing tests how far the two crystals would react in time, or whether this interface could be grown. Other faces, endings or oxygen contents can give very different values."], "caution": "Some of these results are doubtful; see the notes after them.", "substrate": {"formula": "RuSb2", "space_group": "Pnnm", "lattice_lengths_A": [5.96, 6.696, 3.201], "face": "(110)", "cells_in_the_ending": 1, "outer_planes_before_relaxing": "Sb, Sb at 1.3 Å, Ru₂ at 2.0 Å, Sb at 2.8 Å", "on_the_relaxed_bare_face": "each element's outermost atom lies at a depth of 0.0 Å for Sb and 2.1 Å for Ru", "hse06_gap_eV": 0.52, "r2scan_rvv10_gap_without_spin_orbit_coupling_eV": 0.17, "spin_orbit_coupling_included": true, "bare_ionisation_energy_eV": 5.05, "bare_electron_affinity_eV": 4.53}, "film": {"formula": "LiBr", "space_group": "Fm-3m", "lattice_lengths_A": [5.442, 5.442, 5.442], "face": "(110)", "cells_in_the_ending": 1, "outer_planes_before_relaxing": "LiBr, LiBr at 1.9 Å", "on_the_relaxed_bare_face": "each element's outermost atom lies at a depth of 0.0 Å for Br and 0.4 Å for Li", "note": "The lattice lengths are the unstrained crystal's, and the bare levels the strained film's.", "hse06_gap_eV": 6.13, "r2scan_rvv10_gap_without_spin_orbit_coupling_eV": 5.91, "spin_orbit_coupling_included": true, "bare_ionisation_energy_eV": 7.29, "bare_electron_affinity_eV": 1.16}, "fit": "4 cells of LiBr(110) on 3 of RuSb₂(110), with [1-11] along [1-11], in 86.1 Å² and 170 atoms; the film is strained by +1.9% and +0.9% in the plane and −0.6% along its normal", "values": {"valence_offset_eV": -2.43, "conduction_offset_eV": 3.18, "work_of_separation_J_per_m2": 0.34, "shortest_distance_across_A": 2.9, "interface_dipole_eV": -0.19, "alignment": "straddling (type I), with the lower conduction edge in RuSb₂ and the higher valence edge in RuSb₂"}, "standard_errors": {}, "definitions": {"valence_offset_eV": "The film's valence edge less the substrate's.", "conduction_offset_eV": "The film's conduction edge less the substrate's.", "work_of_separation_J_per_m2": "The energy to part the interface into two relaxed slabs, with the film still strained.", "shortest_distance_across_A": "The shortest distance between an atom of the substrate and one of the film.", "interface_dipole_eV": "How far joining raises the film's levels against the substrate's, from where a common vacuum level puts them."}, "search": ["the learned potential PET-MAD, with D3's dispersion, relaxed 32 placings, and has a work of separation of 0.41 J/m² for this one", "RuSb₂ ends, before relaxing and in one cell of its face, in Sb, Sb at 1.3 Å, Ru₂ at 2.0 Å, Sb at 2.8 Å", "LiBr ends, before relaxing and in one cell of its face, in LiBr, LiBr at 1.9 Å"], "other_endings": [], "bonding": "shortest distance across 2.90 Å (Li–Sb, the film's atom first); contacts within 1.17 times their covalent radii and 0.7 Å of both atoms' shortest: Li–Sb 1.2 per nm² at 2.90 Å, Br–Sb 1.2 per nm² at 3.02 Å", "structure": {"cell_A": [[3.201, 8.964, 0.0], [-9.604, 0.0, 0.0], [0.0, 0.0, 53.76]], "symbols": "Sb Sb Ru Ru Sb Sb Sb Sb Ru Ru Sb Sb Sb Sb Ru Ru Sb Sb Sb Sb Ru Ru Sb Sb Sb Sb Ru Ru Sb Sb Sb Sb Ru Ru Sb Sb Sb Sb Ru Ru Sb Sb Sb Sb Ru Ru Sb Sb Sb Sb Ru Ru Sb Sb Sb Sb Ru Ru Sb Sb Sb Sb Ru Ru Sb Sb Sb Sb Ru Ru Sb Sb Sb Sb Ru Ru Sb Sb Sb Sb Ru Ru Sb Sb Sb Sb Ru Ru Sb Sb Li Br Li Br Li Br Li Br Li Br Li Br Li Br Li Br Li Br Li Br Li Br Li Br Li Br Li Br Li Br Li Br Li Br Li Br Li Br Li Br Li Br Li Br Li Br Li Br Li Br Li Br Li Br Li Br Li Br Li Br Li Br Li Br Li Br Li Br Li Br Li Br Li Br Li Br Li Br Li Br", "substrate_atoms": 90, "positions_from_the_learned_potential_A": [[-6.4, 3.89, 6.54], [-4.8, 8.89, 7.48], [-6.4, 6.93, 8.26], [-4.8, 2.45, 8.17], [-4.8, 4.99, 9.07], [-6.4, 1.89, 10.23], [-6.4, 8.0, 10.63], [-4.8, 4.89, 11.9], [-6.4, 2.92, 12.68], [-4.8, 7.4, 12.68], [-4.8, 0.95, 13.47], [-6.4, 6.85, 14.73], [-6.4, 3.99, 15.09], [-4.8, 0.93, 16.35], [-6.4, 7.92, 17.13], [-4.8, 3.44, 17.13], [-4.8, 5.96, 17.92], [-6.4, 2.89, 19.18], [-6.4, 0.03, 19.54], [-4.8, 5.93, 20.8], [-6.4, 3.96, 21.59], [-4.8, 8.44, 21.59], [-4.8, 1.99, 22.37], [-6.4, 7.83, 23.63], [-6.41, 4.99, 24.02], [-4.83, 1.87, 25.18], [-3.26, 8.88, 25.98], [-4.8, 4.39, 26.08], [-4.82, 6.9, 26.79], [-6.45, 3.1, 27.75], [-3.2, 3.89, 6.54], [-1.6, 8.89, 7.48], [-3.2, 6.93, 8.26], [-1.6, 2.45, 8.17], [-1.6, 4.99, 9.07], [-3.2, 1.89, 10.23], [-3.2, 8.0, 10.63], [-1.6, 4.89, 11.9], [-3.2, 2.92, 12.68], [-1.6, 7.4, 12.68], [-1.6, 0.95, 13.47], [-3.2, 6.85, 14.73], [-3.2, 3.99, 15.09], [-1.6, 0.93, 16.35], [-3.2, 7.92, 17.13], [-1.6, 3.44, 17.13], [-1.6, 5.96, 17.92], [-3.2, 2.89, 19.18], [-3.2, 0.03, 19.54], [-1.6, 5.93, 20.8], [-3.2, 3.96, 21.59], [-1.6, 8.44, 21.59], [-1.6, 1.99, 22.37], [-3.21, 7.84, 23.62], [-3.21, 4.99, 24.01], [-1.51, 1.92, 25.24], [-3.17, 0.01, 25.99], [-1.59, 4.48, 26.07], [-1.59, 7.03, 26.69], [-3.13, 3.0, 27.65], [0.0, 3.89, 6.54], [1.6, 8.89, 7.48], [0.0, 6.93, 8.26], [-8.0, 2.45, 8.17], [1.6, 4.99, 9.07], [0.0, 1.89, 10.23], [0.0, 8.0, 10.63], [1.6, 4.89, 11.9], [-0.0, 2.92, 12.68], [1.6, 7.4, 12.68], [-8.0, 0.95, 13.47], [0.0, 6.85, 14.73], [-0.0, 3.99, 15.09], [-8.0, 0.93, 16.35], [-0.0, 7.92, 17.13], [-8.0, 3.44, 17.13], [1.6, 5.96, 17.92], [-0.0, 2.89, 19.18], [-0.0, 0.03, 19.54], [1.6, 5.93, 20.8], [-0.0, 3.96, 21.59], [1.6, 8.44, 21.59], [-8.0, 1.99, 22.37], [0.02, 7.87, 23.65], [0.02, 5.02, 24.01], [-8.06, 1.91, 25.25], [-6.38, 8.85, 25.98], [-8.0, 4.43, 26.09], [1.62, 7.01, 26.95], [0.03, 4.61, 28.15], [-4.72, 5.66, 46.84], [-3.12, 3.41, 47.22], [-1.51, 4.53, 45.49], [-3.11, 6.76, 45.25], [-4.72, 5.65, 43.28], [-3.12, 3.4, 43.37], [-1.52, 4.52, 41.48], [-3.12, 6.77, 41.48], [-4.73, 5.64, 39.56], [-3.12, 3.4, 39.56], [-1.52, 4.52, 37.65], [-3.12, 6.77, 37.65], [-4.73, 5.64, 35.74], [-3.12, 3.4, 35.74], [-1.51, 4.5, 33.99], [-3.13, 6.77, 33.8], [-4.73, 5.68, 31.96], [-3.11, 3.39, 31.88], [-1.72, 4.88, 30.45], [-3.22, 6.81, 30.0], [-1.52, 7.9, 46.84], [0.09, 5.65, 47.22], [1.69, 6.77, 45.49], [-3.11, 0.04, 45.25], [-1.52, 7.89, 43.28], [0.08, 5.64, 43.37], [1.68, 6.77, 41.48], [-3.12, 0.04, 41.48], [-1.52, 7.89, 39.56], [0.08, 5.64, 39.56], [1.68, 6.77, 37.65], [-3.12, 0.04, 37.65], [-1.52, 7.89, 35.74], [0.08, 5.64, 35.74], [1.67, 6.78, 33.97], [-3.13, 0.06, 33.83], [-1.52, 7.92, 31.93], [0.06, 5.61, 32.02], [1.54, 6.79, 30.29], [0.06, 8.88, 30.09], [-7.93, 3.42, 46.84], [-6.32, 1.17, 47.22], [-4.71, 2.29, 45.49], [-6.31, 4.52, 45.25], [-7.93, 3.41, 43.28], [-6.32, 1.16, 43.37], [-4.73, 2.28, 41.48], [-6.33, 4.52, 41.48], [-7.93, 3.4, 39.56], [-6.33, 1.16, 39.56], [-4.73, 2.28, 37.65], [-6.33, 4.52, 37.65], [-7.93, 3.4, 35.74], [-6.33, 1.16, 35.74], [-4.75, 2.3, 33.97], [-6.32, 4.51, 33.83], [-7.99, 3.34, 31.83], [-6.31, 1.19, 31.88], [-4.48, 1.99, 30.31], [-6.42, 4.67, 30.16], [-1.52, 1.18, 46.84], [-6.32, 7.9, 47.22], [-7.91, 0.05, 45.49], [0.09, 2.28, 45.25], [-1.52, 1.17, 43.28], [-6.32, 7.88, 43.37], [-7.93, 0.04, 41.48], [0.08, 2.28, 41.48], [-1.52, 1.16, 39.56], [-6.33, 7.89, 39.56], [-7.93, 0.04, 37.65], [0.08, 2.28, 37.65], [-1.52, 1.16, 35.74], [-6.33, 7.89, 35.74], [-7.94, 0.05, 33.96], [0.08, 2.26, 33.77], [-1.51, 1.1, 31.82], [-6.34, 7.87, 31.94], [-4.71, 8.95, 30.32], [0.15, 2.01, 29.86]], "relaxed_positions_A": [[-6.4, 3.89, 6.54], [-4.8, 8.89, 7.48], [-6.4, 6.93, 8.26], [-4.8, 2.45, 8.17], [-4.8, 4.99, 9.07], [-6.4, 1.89, 10.23], [-6.4, 8.0, 10.63], [-4.8, 4.89, 11.9], [-6.4, 2.92, 12.68], [-4.8, 7.4, 12.68], [-4.8, 0.95, 13.47], [-6.4, 6.85, 14.73], [-6.4, 3.99, 15.09], [-4.8, 0.93, 16.35], [-6.4, 7.92, 17.13], [-4.8, 3.44, 17.13], [-4.8, 5.96, 17.92], [-6.4, 2.89, 19.18], [-6.4, 0.03, 19.54], [-4.8, 5.93, 20.8], [-6.4, 3.96, 21.59], [-4.8, 8.44, 21.59], [-4.8, 1.99, 22.37], [-6.41, 7.83, 23.62], [-6.41, 4.99, 24.04], [-4.8, 1.88, 25.21], [-3.26, 8.91, 25.99], [-4.77, 4.41, 26.08], [-4.79, 6.93, 26.8], [-6.47, 3.04, 27.65], [-3.2, 3.89, 6.54], [-1.6, 8.89, 7.48], [-3.2, 6.93, 8.26], [-1.6, 2.45, 8.17], [-1.6, 4.99, 9.07], [-3.2, 1.89, 10.23], [-3.2, 8.0, 10.63], [-1.6, 4.89, 11.9], [-3.2, 2.92, 12.68], [-1.6, 7.4, 12.68], [-1.6, 0.95, 13.47], [-3.2, 6.85, 14.73], [-3.2, 3.99, 15.09], [-1.6, 0.93, 16.35], [-3.2, 7.92, 17.13], [-1.6, 3.44, 17.13], [-1.6, 5.96, 17.92], [-3.2, 2.89, 19.18], [-3.2, 0.03, 19.54], [-1.6, 5.93, 20.8], [-3.2, 3.96, 21.59], [-1.6, 8.44, 21.59], [-1.6, 1.99, 22.37], [-3.21, 7.86, 23.62], [-3.23, 5.0, 24.0], [-1.56, 1.92, 25.25], [-3.18, -0.02, 25.96], [-1.61, 4.5, 26.01], [-1.57, 7.03, 26.67], [-3.05, 3.14, 27.72], [0.0, 3.89, 6.54], [1.6, 8.89, 7.48], [0.0, 6.93, 8.26], [-8.0, 2.45, 8.17], [1.6, 4.99, 9.07], [0.0, 1.89, 10.23], [0.0, 8.0, 10.63], [1.6, 4.89, 11.9], [0.0, 2.92, 12.68], [1.6, 7.4, 12.68], [-8.0, 0.95, 13.47], [0.0, 6.85, 14.73], [0.0, 3.99, 15.09], [-8.0, 0.93, 16.35], [0.0, 7.92, 17.13], [-8.0, 3.44, 17.13], [1.6, 5.96, 17.92], [0.0, 2.89, 19.18], [0.0, 0.03, 19.54], [1.6, 5.93, 20.8], [0.0, 3.96, 21.59], [1.6, 8.44, 21.59], [-8.0, 1.99, 22.37], [0.02, 7.87, 23.62], [0.03, 5.01, 24.0], [-8.07, 1.91, 25.24], [-6.37, 8.85, 25.94], [-8.04, 4.46, 26.08], [1.62, 7.03, 26.97], [-0.03, 4.69, 28.13], [-4.71, 5.61, 46.97], [-3.1, 3.37, 47.34], [-1.5, 4.49, 45.61], [-3.1, 6.72, 45.38], [-4.71, 5.61, 43.4], [-3.11, 3.35, 43.49], [-1.51, 4.48, 41.6], [-3.11, 6.72, 41.6], [-4.71, 5.6, 39.69], [-3.11, 3.36, 39.69], [-1.51, 4.48, 37.77], [-3.11, 6.72, 37.77], [-4.71, 5.6, 35.86], [-3.11, 3.36, 35.86], [-1.5, 4.46, 34.04], [-3.12, 6.73, 33.95], [-4.72, 5.64, 32.01], [-3.1, 3.34, 32.02], [-1.69, 4.77, 30.52], [-3.17, 6.76, 30.15], [-1.51, 7.86, 46.97], [0.1, 5.61, 47.34], [1.7, 6.73, 45.61], [-3.1, -0.01, 45.38], [-1.51, 7.85, 43.4], [0.09, 5.59, 43.49], [1.69, 6.72, 41.6], [-3.11, -0.0, 41.6], [-1.51, 7.84, 39.69], [0.09, 5.6, 39.69], [1.69, 6.72, 37.77], [-3.11, -0.0, 37.77], [-1.51, 7.84, 35.86], [0.09, 5.6, 35.86], [1.69, 6.72, 34.01], [-3.12, 0.0, 33.97], [-1.51, 7.86, 31.98], [0.07, 5.57, 32.12], [1.56, 6.75, 30.28], [0.07, 8.87, 30.18], [-7.91, 3.37, 46.97], [-6.3, 1.12, 47.34], [-4.7, 2.24, 45.61], [-6.3, 4.48, 45.38], [-7.91, 3.37, 43.4], [-6.31, 1.11, 43.49], [-4.71, 2.24, 41.6], [-6.31, 4.48, 41.6], [-7.91, 3.36, 39.69], [-6.31, 1.12, 39.69], [-4.71, 2.24, 37.77], [-6.31, 4.48, 37.77], [-7.91, 3.36, 35.86], [-6.31, 1.12, 35.86], [-4.73, 2.25, 34.01], [-6.3, 4.48, 33.97], [-7.99, 3.28, 31.85], [-6.28, 1.15, 32.0], [-4.5, 2.01, 30.34], [-6.41, 4.63, 30.22], [-1.51, 1.13, 46.97], [-6.3, 7.85, 47.34], [-7.9, 0.0, 45.61], [0.1, 2.24, 45.38], [-1.51, 1.12, 43.4], [-6.31, 7.83, 43.49], [-7.91, -0.0, 41.6], [0.09, 2.24, 41.6], [-1.51, 1.12, 39.69], [-6.31, 7.84, 39.69], [-7.91, -0.0, 37.77], [0.09, 2.24, 37.77], [-1.51, 1.12, 35.86], [-6.31, 7.84, 35.86], [-7.93, 0.0, 34.0], [0.09, 2.22, 33.91], [-1.48, 1.07, 31.85], [-6.33, 7.82, 32.05], [-4.68, 8.9, 30.38], [0.21, 1.95, 29.97]], "largest_force_eV_per_A": 0.069}, "notes_on_the_results": {"warnings": ["Alone, the slab of RuSb₂ has states deep in its gap, as a face that isn't fully reconstructed does. Its bare levels, the dipole and the work may therefore be far from a real surface's, and so may the line-up where the crystals hardly bond.", "The joined cell has next to no gap in r²SCAN, so the offsets depend on how the states there are filled."]}, "run_times": ["structure search with the learned potential PET-MAD and D3 (170 atoms): 189 s on 16 vCPUs (AMD EPYC).", "r²SCAN+rVV10 potentials and edges of a bulk crystal in our DFT code, 2 runs (2 to 6 atoms): 5 s each on 16 vCPUs (AMD EPYC).", "HSE06 band edges of a bulk crystal in our DFT code, 2 runs (2 to 6 atoms): 5 to 38 s each on 16 vCPUs (AMD EPYC, Intel Xeon).", "r²SCAN+rVV10 relaxation of a slab in our DFT code, 3 runs (80 to 170 atoms): 36 to 999 s each on 16 vCPUs (AMD EPYC, Intel Xeon).", "r²SCAN+rVV10 single point of a slab in our DFT code, 3 runs (80 to 170 atoms): 122 to 471 s each on 16 vCPUs (AMD EPYC, Intel Xeon)."]}